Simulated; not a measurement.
{"title": "Diffusion of Sb through IrSi, as an interstitial", "series": ["Guests in IrSi, between the sites", "Sb in silicides, between the sites"], "method": "Plane-wave PAW DFT in our DFT code, in a neutral periodic cell of the ideal crystal, of fixed size, at 0 K, with no zero-point energy or spin–orbit coupling. The learned potential PET-OMat-S 1.0 proposed starting structures, and gives none of the values. r²SCAN relaxed them with quicker settings: a 2×2×2 k-mesh, a smearing of 0.2 eV, coarser grids, larger cores for a host's late metals, and plane waves that fade out around 390 eV. r²SCAN's energies are single points at those structures, on a 6×6×5 mesh (interpolated from a coarser one) with that cutoff at 570 eV and a search for lower electronic and magnetic states, and are extrapolated from a smearing of 0.1 eV to none. PBEsol, RPBE and optB86b-vdW gave single points on the coarse mesh, with spin only where r²SCAN has moments and with those structures stretched to each one's own lattice, and take r²SCAN's correction for the mesh.", "search": "Since a low form had been set aside, a wider search let a displaced atom go about 5.8 Å from the guest, in place of 4.7. That one is kept. In it the potential found 47 forms and tried 160 paths between them. Over all the searches, r²SCAN made 70 relaxations, screened the saddles that could matter by single points, and made 58 climbing-image elastic bands, from bent starts. No saddle's vibrations were calculated. The search lets the guest push out a host atom that stays near, but adds no other defect to the ideal crystal. This is diffusion through the perfect lattice, while in a real film grain boundaries are often much faster.", "definitions": "The migration barrier is the highest saddle of the lowest path found on which the guest can travel without end, over the defect's lowest form. The highest saddle over the guest's own element is the solution energy plus the barrier. The guest comes from rhombohedral Sb. A relaxation volume is by how much the defect would swell the crystal at a fixed shape (which the bulk modulus also assumes), and directions are on the conventional cell's three axes.", "known_errors": "Interstitials' barriers in compounds haven't been checked against measurements. In tests, a final mesh 1.6 times as dense moved 9 barriers by 0.01 eV on average (0.4% of their size, and 0.03 eV at most), and 21 vacancies' formation energies by 0.03 eV on average (1.4% of their size, and 0.13 eV at most). Cells of twice the size moved 14 barriers by 0.09 eV on average (3.0% of their size, and 0.39 eV at most), and 12 vacancies' formation energies by 0.07 eV on average (2.3% of their size, and 0.29 eV at most). VASP in our DFT code's place moved 7 barriers by 0.01 eV on average (0.3% of their size, and 0.02 eV at most), and 4 vacancies' formation energies by 0.01 eV on average (0.3% of their size, and 0.02 eV at most). The search can miss a lower path or form. Of 53 routes that a test searched again, twice as hard and with other potentials, 4 ended with a saddle or a resting form over 0.1 eV lower, and 2 with one that much higher, by up to 23% of the barrier. ", "host": {"name": "IrSi", "structure": "MnP type", "space_group": "Pnma (62)", "r²SCAN lattice constants, Å": [5.54, 3.259, 6.265], "r²SCAN bulk modulus, GPa": 242, "supercell": "96 sites, at least 11.61 Å from their images", "formation energy, eV per atom": {"r²SCAN": -0.73, "PBEsol": -0.73, "RPBE": -0.66, "optB86b-vdW": -0.65}, "r²SCAN mean Bader charges, e": {"Ir": -1.32, "Si": 1.32}, "r²SCAN chemical potentials, in eV from the pure elements'": {"Ir-rich": {"Ir": 0.0, "Si": -1.46}, "Si-rich": {"Ir": -1.46, "Si": 0.0}}}, "values": {"migration barrier, eV": {"r²SCAN": 2.86, "PBEsol": 2.71, "RPBE": 2.54, "optB86b-vdW": 2.61}, "solution energy, eV": {"r²SCAN": 2.9, "PBEsol": 3.1, "RPBE": 2.84, "optB86b-vdW": 2.86}, "highest saddle over the guest's own element, eV": {"r²SCAN": 5.76, "PBEsol": 5.81, "RPBE": 5.37, "optB86b-vdW": 5.46}, "directions": "That barrier is for travel along [0 1 0] or any equivalent.", "migration barrier in all three dimensions, eV": {"r²SCAN": 3.15, "PBEsol": 3.0, "RPBE": 2.77, "optB86b-vdW": 2.81}, "agreement": "r²SCAN, PBEsol, RPBE and optB86b-vdW put the migration barrier from 2.54 to 2.86 eV, a spread of 11% of r²SCAN's value."}, "rates": {"about": "Each is log₁₀ of a rate in s⁻¹, as ν exp(−E/kT) with that functional's energy. ν is 4.3 THz, the frequency in a sine-shaped well of the limiting hop's r²SCAN height, length and mass. That leaves out the entropy and the number of equivalent hops, which can add two or more decades, and an error of 0.1 eV is 0.75 decades at 400 °C.", "one interstitial's passages over the highest saddle": {"100 °C": {"r²SCAN": -26.0, "PBEsol": -24.0, "RPBE": -21.6, "optB86b-vdW": -22.6}, "400 °C": {"r²SCAN": -8.8, "PBEsol": -7.7, "RPBE": -6.4, "optB86b-vdW": -6.9}, "800 °C": {"r²SCAN": -0.8, "PBEsol": -0.1, "RPBE": 0.7, "optB86b-vdW": 0.4}}}, "the lowest form, in r²SCAN": {"form": "The guest is on a site of Si, 0.14 Å from its centre. An atom of Si (4.6 Å from the guest) lies off the sites, 2.3 Å from an atom of Si.", "guest's nearest atoms' distances, Å": {"Ir": [2.57, 2.57, 2.59, 2.68, 2.71, 2.72], "Si": [2.84, 2.86, 3.33]}, "guest's Bader charge, e": 0.77, "guest's Bader volume, Å³": 16.0, "guest's moment, μB": 0.0, "relaxation volume, Å³": 24.4, "atoms around the guest (x y z from it, Å)": "Ir -1.01 -1.91 1.38; Ir -1.05 1.92 1.34; Ir 1.79 -0.04 -1.88; Ir -1.06 0.09 -2.46; Ir 1.90 -1.71 0.93; Ir 1.76 1.97 0.66; Si -2.06 1.72 -0.94; Si -2.10 -1.64 -1.05; Si 0.04 -3.33 -0.17; Si 2.72 0.33 1.96; Si -0.02 3.40 -0.22; Si 0.72 1.75 2.93; Si -2.76 0.05 2.14"}, "the highest saddle, in r²SCAN": {"on a hop in which": "an atom of Si moves 2.65 Å, the guest moves 1.84 Å and an atom of Si moves 1.7 Å", "guest's nearest atoms' distances, Å": {"Ir": [2.44, 2.58, 2.62, 2.72], "Si": [2.57, 2.58, 2.59, 2.85]}, "guest's Bader charge, e": 0.54, "guest's Bader volume, Å³": 16.3, "guest's moment, μB": 0.0, "relaxation volume, Å³": 33.4, "atoms around the guest (x y z from it, Å)": "Ir 0.39 -1.76 1.64; Si 2.55 0.30 0.11; Ir 0.19 2.18 1.36; Si -0.84 2.25 -0.94; Si -1.07 -1.30 -1.97; Ir 0.19 0.64 -2.53; Ir -2.36 -1.12 0.78; Si -1.56 0.46 2.35; Ir -2.54 0.55 -1.86; Si 1.26 -3.00 -0.18; Ir -2.55 2.02 0.80"}, "path": {"about": "Energies here are r²SCAN's with the quicker settings, over form A, which is the lowest with the final ones. These hops can be repeated without end, and each round advances the guest by 3.26 Å along [0 1 0] on average.", "forms": {"A": {"energy, eV": 0.0, "form": "The guest is on a site of Si, 0.14 Å from its centre. An atom of Si (4.6 Å from the guest) lies off the sites, 2.3 Å from an atom of Si."}, "B": {"energy, eV": 0.96, "form": "The guest is on a site of Si, 0.34 Å from its centre. An atom of Si (2.6 Å from the guest) lies off the sites, 2.33 Å from an atom of Si."}, "C": {"energy, eV": 0.05, "form": "The guest is on a site of Si, 0.18 Å from its centre. An atom of Si (5.3 Å from the guest) lies off the sites, 2.3 Å from an atom of Si."}, "D": {"energy, eV": 1.19, "form": "The guest is on a site of Si, 0.1 Å from its centre. Empty or shared sites: Ir (4.1 Å from the guest), Si (6.2 Å from the guest). An atom of Si (3.1 Å from the guest) lies off the sites, 2.22 Å from an atom of Ir. An atom of Ir (5.3 Å from the guest) lies off the sites, 2.22 Å from an atom of Si. An atom of Si (5.9 Å from the guest) lies off the sites, 2.27 Å from an atom of Ir."}, "E": {"energy, eV": 1.09, "form": "The guest is on a site of Si, 0.24 Å from its centre. An atom of Si (2.5 Å from the guest) lies off the sites, 2.28 Å from an atom of Si."}, "F": {"energy, eV": 2.13, "form": "The guest lies off the sites, 1.18 Å from the nearest. Empty or shared sites: Si (1.2 Å from the guest), Si (1.9 Å from the guest). An atom of Si (2.6 Å from the guest) lies off the sites, 2.27 Å from an atom of Ir. An atom of Si (2.6 Å from the guest) lies off the sites, 2.28 Å from an atom of Ir."}, "G": {"energy, eV": 0.27, "form": "The guest is on a site of Si, 0.16 Å from its centre. An atom of Si (3.4 Å from the guest) lies off the sites, 2.3 Å from an atom of Si."}}, "hops": [{"from": "B", "to": "C", "in which": "an atom of Si moves 1.99 Å and an atom of Si moves 1.93 Å", "top, eV": 2.02}, {"from": "C", "to": "D", "in which": "an atom of Si moves 1.86 Å, an atom of Si moves 1.83 Å and an atom of Ir moves 1.19 Å", "top, eV": 1.57}, {"from": "D", "to": "E", "in which": "an atom of Si moves 1.64 Å and an atom of Ir moves 1.22 Å", "top, eV": 1.66}, {"from": "E", "to": "F", "in which": "the guest moves 1.02 Å", "top, eV": 2.13}, {"from": "F", "to": "G", "in which": "an atom of Si moves 2.65 Å, the guest moves 1.84 Å and an atom of Si moves 1.7 Å", "top, eV": 2.87}, {"from": "G", "to": "F", "in which": "an atom of Si moves 2.65 Å, the guest moves 1.84 Å and an atom of Si moves 1.7 Å", "top, eV": 2.87}, {"from": "F", "to": "E", "in which": "the guest moves 1.02 Å", "top, eV": 2.13}, {"from": "E", "to": "D", "in which": "an atom of Si moves 1.64 Å and an atom of Ir moves 1.22 Å", "top, eV": 1.66}, {"from": "D", "to": "C", "in which": "an atom of Si moves 1.86 Å, an atom of Si moves 1.83 Å and an atom of Ir moves 1.19 Å", "top, eV": 1.57}, {"from": "C", "to": "B", "in which": "an atom of Si moves 1.99 Å and an atom of Si moves 1.93 Å", "top, eV": 2.02}]}, "run_times": ["r²SCAN relaxation of the perfect supercell, in our DFT code (96 atoms): 40 s on 16 vCPUs (AMD EPYC).", "r²SCAN single points at the full cutoff, on the fine mesh with a search for lower electronic states, and on the coarse mesh, in our DFT code, 7 runs (96 to 97 atoms): 28 to 39 s each on one H100.", "single points in PBEsol, RPBE, optB86b-vdW, in our DFT code, 2 runs (96 to 97 atoms): 12 to 29 s each on one H100.", "relaxations of a reference crystal or molecule in each functional, in our DFT code, 8 runs (1 to 8 atoms): 8 to 105 s each on 8 vCPUs (AMD EPYC).", "a search for forms and paths with the learned potential PET-OMat-S 1.0, which only proposes structures, 2 runs (97 atoms): 1,662 to 1,970 s each on 8 vCPUs (Intel Xeon).", "a stretch of the search for the lowest path, which is many r²SCAN relaxations and elastic bands, in our DFT code, 2 runs (97 atoms): 393 to 471 s each on one H100."]}